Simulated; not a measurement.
{"property": "how strain changes a point defect's energies", "host": "monoclinic HfO2", "formula": "HfO2", "defect": "F on a site of O paired with Zr on a site of Hf", "symbol": "F_O–Zr_Hf", "method": "Plane-wave PAW DFT, in a supercell of 144 sites with one k-point away from Γ, Gaussian smearing of 0.01 eV and no symmetry, at 0 K and without vibrations, dispersion or spin–orbit coupling. Each charge starts from its own lowest site, structure and spin, which a search of many sites, rebonded shapes and random moves had found in r²SCAN and HSE06, without strain and with an older build. HSE06 relaxed the atoms to 0.005 eV/Å without strain, and to 0.01 at each strain of the series. DD-r²SCAN and r²SCAN each moved the atoms again, without strain. Each method has its own lattice and elastic constants, and its cutoff's middle is 510 eV in HSE06, 570 eV in DD-r²SCAN and 570 eV in r²SCAN. DD-r²SCAN is a dielectric-dependent global hybrid on r²SCAN, whose 22.0% of exact exchange is the inverse of r²SCAN's optical permittivity. Each relaxed cell was searched for lower electronic states, with an open shell's net spin held. A strained one starts from the unstrained structure and magnetic order, so another form may come lower under strain. Dipoles come from the stress less the perfect supercell's, averaged over the defect's own symmetry. Charged formation energies have Kumagai and Oba's correction, with r²SCAN's static permittivity and its slope in the strain. Their dipoles take the band edge's own slope, in place of the program's estimated offset.", "known_error": "Against measurements, and as a share of their mean size, HSE06 missed the volumes of 12 dopants in Si, Ge, GaAs and diamond by 20% on average, the pressure shifts of 16 levels in Si, Ge, GaAs and InP by 19%, and the traceless dipoles of 6 defects in Si and diamond by 26%, with every clear sign right. Most of those levels' shifts are largely the band's own. No other host was checked, and so no oxide or nitride.", "definitions": "Strain and stress are positive in tension. The conventional cell's a lies along x and its b in the plane of x and y, and tensors are listed as xx, yy, zz, yz, xz and xy. The elastic dipole is minus the formation energy's slope in the strain, with the atoms' chemical potentials fixed. The relaxation volume is that energy's slope in the pressure, where 1 Å³ is 6.24 meV/GPa. It's the crystal's change of volume at a fixed number of sites. An atom's listed neighbours are only its nearest, and may leave out bonds that are over about a tenth longer. A charged defect's values depend on where its electrons go, and have the Fermi level tied to the valence band's top unless they name the conduction band. Where a strain splits either edge, dipoles and slopes take its mean, while the series takes the highest valence state and the lowest conduction one. Under biaxial strain the crystal is a film on the named plane with a free face, and under uniaxial stress a bar along the named direction with free sides, both by linear elasticity. The values hold only for the printed form and its copies under the host's symmetry. Any form on an unlike site or along an unlike bond wasn't strained, though it can lie close in energy and have slopes of the other sign.", "notes": ["All the methods share a supercell and k-point that needn't have the host's symmetry. Where an unpaired electron has nearly equal orbitals to choose from, that can pick one or turn the dipole."], "host_crystal": {"space_group": "P2_1/c", "a_b_c_Å": {"HSE06": [5.127, 5.174, 5.302], "DD-r²SCAN": [5.102, 5.164, 5.274], "r²SCAN": [5.113, 5.182, 5.295]}, "β_in_HSE06_degrees": 99.6, "volume_per_atom_Å3": {"HSE06": 11.56, "DD-r²SCAN": 11.42, "r²SCAN": 11.53}, "bulk_modulus_GPa": {"HSE06": 209, "DD-r²SCAN": 202, "r²SCAN": 195}, "elastic_constants_in_HSE06_GPa": {"C11": 358, "C12": 180, "C13": 107, "C15": 45, "C22": 421, "C23": 174, "C25": -9, "C33": 305, "C35": 2, "C44": 97, "C46": -11, "C55": 101, "C66": 141}, "band_gap_eV": {"HSE06": 5.72, "DD-r²SCAN": 6.59, "r²SCAN": 4.59}, "gap_under_pressure_meV_per_GPa": {"HSE06": 0.4, "DD-r²SCAN": 7.8, "r²SCAN": 5.4}, "dipole_to_add_per_unit_charge_for_the_conduction_band_in_HSE06_eV": [0.9, 1.7, -2.1, 0.0, -2.7, 0.0]}, "states": [{"charge": 1, "net_spin_μB": 0, "structure_in_HSE06": {"point_group_within_0.1_Å": "1", "in_words": "One Zr has 6 O at 2.04 to 2.22 Å and 1 F at 2.29 Å, and lies on a site of Hf, which in the perfect crystal has 7 neighbours at a mean 2.15 Å. One F has 2 Hf at 2.15 to 2.19 Å, 1 Zr at 2.29 Å and 2 O at 2.49 to 2.55 Å, and lies on a site of O, which in the perfect crystal has 3 neighbours at a mean 2.08 Å.", "nearest_atoms_Å": ["Zr -0.41 0.35 -1.02", "F 0.42 -0.38 0.99", "O 0.79 -1.18 -1.63", "O 1.33 1.38 -0.60", "O -1.05 1.78 -2.37", "Hf 2.20 0.80 1.26", "O -1.85 -0.82 0.07", "Hf -0.91 -1.95 1.73", "O -1.52 -0.73 -2.59", "O -1.46 1.84 0.26"]}, "Bader_charges_and_volumes_in_HSE06": "Zr +2.74 e and 9.8 Å³; F -0.81 e and 11.4 Å³; the perfect host's Hf +2.77 e and 9.8 Å³; the perfect host's O -1.39 e and 12.5 Å³", "elastic_dipole_eV": {"HSE06": [-0.8, 2.4, 2.4, -0.5, 0.9, 2.3], "DD-r²SCAN": [-1.2, 2.8, 1.4, -0.4, 1.1, 2.3], "r²SCAN": [-0.7, 3.1, 1.8, -0.4, 1.0, 2.2]}, "relaxation_volume_Å3": {"HSE06": 0.7, "DD-r²SCAN": 0.1, "r²SCAN": 0.5}, "relaxation_volume_with_the_Fermi_level_at_the_conduction_band_Å3": {"HSE06": 0.8, "DD-r²SCAN": 1.3, "r²SCAN": 1.4}, "slopes_of_the_formation_energy": {"meV_per_%_of_biaxial_strain": {"(0 0 1)": {"HSE06": 9, "DD-r²SCAN": 1, "r²SCAN": -3}}, "meV_per_%_of_strain_under_uniaxial_stress": {"[1 0 0]": {"HSE06": 25, "DD-r²SCAN": 31, "r²SCAN": 26}}}}, {"charge": 0, "net_spin_μB": 1, "structure_in_HSE06": {"point_group_within_0.04_Å": "1", "in_words": "One Zr has 6 O at 2.12 to 2.27 Å and 1 F at 2.22 Å, and lies on a site of Hf, which in the perfect crystal has 7 neighbours at a mean 2.15 Å. One F has 2 Hf at 2.11 to 2.25 Å, 1 Zr at 2.22 Å and 1 O at 2.49 Å, and lies on a site of O, which in the perfect crystal has 3 neighbours at a mean 2.08 Å. The largest moments, in μB, are 0.56 on Zr.", "nearest_atoms_Å": ["Zr -0.70 -0.76 0.41", "F 0.71 0.74 -0.43", "Hf 2.43 1.92 -0.10", "O 1.15 -1.79 0.62", "O 0.14 -0.05 2.23", "O -1.31 -2.23 -1.10", "O -1.74 -2.32 1.55", "O -2.33 0.39 1.40", "Hf -0.18 1.47 -2.36", "O -1.67 0.33 -1.33", "O 1.56 2.51 -1.96"]}, "Bader_charges_and_volumes_in_HSE06": "Zr +2.36 e and 11.5 Å³; F -0.82 e and 11.3 Å³", "elastic_dipole_eV": {"HSE06": [4.0, 2.3, 3.7, -1.6, -0.9, 4.1], "DD-r²SCAN": [4.9, 2.7, 4.6, -1.5, -0.9, 4.2], "r²SCAN": [4.1, 2.6, 4.1, -1.5, -1.3, 4.0]}, "relaxation_volume_Å3": {"HSE06": 3.0, "DD-r²SCAN": 3.8, "r²SCAN": 3.6}, "slopes_of_the_formation_energy": {"meV_per_%_of_biaxial_strain": {"(0 0 1)": {"HSE06": -33, "DD-r²SCAN": -34, "r²SCAN": -32}}, "meV_per_%_of_strain_under_uniaxial_stress": {"[1 0 0]": {"HSE06": -31, "DD-r²SCAN": -39, "r²SCAN": -34}}}}, {"charge": -1, "net_spin_μB": 0, "structure_in_HSE06": {"point_group_within_0.1_Å": "1", "in_words": "One Zr has 6 O at 2.08 to 2.31 Å and 1 F at 2.28 Å, and lies 0.27 Å from a site of Hf, which in the perfect crystal has 7 neighbours at a mean 2.15 Å. One F has 2 Hf at 2.16 to 2.24 Å, 1 Zr at 2.28 Å and 2 O at 2.46 to 2.55 Å, and lies on a site of O, which in the perfect crystal has 3 neighbours at a mean 2.08 Å. The host's other largest moves are O by 0.34 Å.", "nearest_atoms_Å": ["Zr 0.95 0.62 0.08", "F -0.93 -0.64 -0.10", "O 0.05 1.03 -1.75", "O -0.52 1.84 0.99", "Hf -2.17 -2.25 0.63", "O 2.67 1.52 -0.96", "O 1.97 1.50 1.84", "Hf -1.70 0.03 -2.09", "O 1.47 -1.03 1.59", "O 1.90 -1.15 -1.06", "O -3.16 -1.14 -1.03"]}, "Bader_charges_and_volumes_in_HSE06": "Zr +2.16 e and 12.3 Å³; F -0.82 e and 11.5 Å³", "elastic_dipole_eV": {"HSE06": [8.8, 4.0, 2.8, 1.6, -4.0, -0.9], "DD-r²SCAN": [10.1, 4.1, 5.0, 1.8, -4.5, -1.0], "r²SCAN": [8.8, 3.8, 4.4, 1.4, -4.2, -1.0]}, "relaxation_volume_Å3": {"HSE06": 4.7, "DD-r²SCAN": 6.5, "r²SCAN": 5.9}, "relaxation_volume_with_the_Fermi_level_at_the_conduction_band_Å3": {"HSE06": 4.6, "DD-r²SCAN": 5.3, "r²SCAN": 5.0}, "slopes_of_the_formation_energy": {"meV_per_%_of_biaxial_strain": {"(0 0 1)": {"HSE06": -115, "DD-r²SCAN": -107, "r²SCAN": -98}}, "meV_per_%_of_strain_under_uniaxial_stress": {"[1 0 0]": {"HSE06": -88, "DD-r²SCAN": -104, "r²SCAN": -91}}}}], "levels": [{"transition": "(+1/0)", "notes": ["These charges' lowest forms are different centres, on unlike sites, along unlike axes or with their parts exchanged. So this level and its shifts hold only if the defect can move from one to the other."], "above_the_valence_band_eV": {"HSE06": 5.19, "DD-r²SCAN": 5.69, "r²SCAN": 4.37}, "growth_of_its_distance_from_the_valence_band_meV_per_GPa": {"HSE06": 14, "DD-r²SCAN": 23, "r²SCAN": 19}, "growth_of_its_distance_from_the_conduction_band_meV_per_GPa": {"HSE06": -13, "DD-r²SCAN": -16, "r²SCAN": -14}}, {"transition": "(0/-1)", "notes": ["These charges' lowest forms are different centres, on unlike sites, along unlike axes or with their parts exchanged. So this level and its shifts hold only if the defect can move from one to the other.", "In r²SCAN it lies outside the gap."], "above_the_valence_band_eV": {"HSE06": 5.61, "DD-r²SCAN": 6.24, "r²SCAN": 4.74}, "growth_of_its_distance_from_the_valence_band_meV_per_GPa": {"HSE06": 11, "DD-r²SCAN": 17, "r²SCAN": 15}, "growth_of_its_distance_from_the_conduction_band_meV_per_GPa": {"HSE06": -10, "DD-r²SCAN": -9, "r²SCAN": -9}}], "agreement_of_the_methods": "Each of the defect's volumes and slopes has 3 methods. Of the 15 that aren't close to zero, they differ on the sign of 1 (the biaxial slope for the charge +1 on (0 0 1)), and their range is a median 19% of the largest size. They agree on the order of the charges' volumes.", "series_in_HSE06": {"hydrostatic_pressure": {"volume_change_%": [-1.5, 0.0, 1.5], "pressure_GPa": [3.05, 0.0, -3.16], "band_gap_eV": [5.732, 5.718, 5.723], "charge_+1": {"change_in_formation_energy_meV": [5, 0, -22], "the_same_at_the_conduction_band_meV": [19, 0, -18], "mean_distance_from_Zr_to_its_6_nearest_O_Å": [2.116, 2.126, 2.136], "mean_distance_from_F_to_its_2_nearest_Hf_Å": [2.158, 2.169, 2.181]}, "charge_0": {"change_in_formation_energy_meV": [60, 0, -57], "mean_distance_from_Zr_to_its_6_nearest_O_Å": [2.18, 2.19, 2.201], "mean_distance_from_F_to_its_2_nearest_Hf_Å": [2.171, 2.18, 2.19]}, "charge_-1": {"change_in_formation_energy_meV": [104, 0, -82], "mean_distance_from_Zr_to_its_6_nearest_O_Å": [2.195, 2.205, 2.216], "mean_distance_from_F_to_its_2_nearest_Hf_Å": [2.193, 2.198, 2.204]}, "(+1/0)_between_different_centres_above_the_valence_band_eV": [5.245, 5.19, 5.155], "(0/-1)_between_different_centres_above_the_valence_band_eV": [5.658, 5.614, 5.589]}, "biaxial_strain_on_(0 0 1)": {"strain_%": [-2.0, -1.0, 0.0, 1.0, 2.0], "stress_GPa": [-8.91, -4.41, 0.0, 4.24, 8.28], "volume_change_per_unit_strain": 1.08, "band_gap_eV": [5.882, 5.782, 5.718, 5.67, 5.63], "rise_of_the_valence_top_beyond_its_mean_slope_meV": [-37, -8, 0, -7, -28], "charge_+1": {"change_in_formation_energy_meV": [-58, -18, 0, 1, -13], "the_same_at_the_conduction_band_meV": [105, 46, 0, -47, -101], "mean_distance_from_Zr_to_its_6_nearest_O_Å": [2.11, 2.117, 2.126, 2.134, 2.143], "mean_distance_from_F_to_its_2_nearest_Hf_Å": [2.132, 2.149, 2.169, 2.19, 2.212]}, "charge_0": {"change_in_formation_energy_meV": [47, 28, 0, -38, -85], "mean_distance_from_Zr_to_its_6_nearest_O_Å": [2.176, 2.183, 2.19, 2.198, 2.205], "mean_distance_from_F_to_its_2_nearest_Hf_Å": [2.181, 2.18, 2.18, 2.182, 2.183]}, "charge_-1": {"change_in_formation_energy_meV": [240, 116, 0, -115, -228], "mean_distance_from_Zr_to_its_6_nearest_O_Å": [2.189, 2.197, 2.205, 2.213, 2.222], "mean_distance_from_F_to_its_2_nearest_Hf_Å": [2.183, 2.19, 2.198, 2.206, 2.215]}, "(+1/0)_between_different_centres_above_the_valence_band_eV": [5.295, 5.235, 5.19, 5.151, 5.118], "(0/-1)_between_different_centres_above_the_valence_band_eV": [5.807, 5.703, 5.614, 5.537, 5.47]}, "uniaxial_stress_along_[1 0 0]": {"strain_%": [-1.0, 0.0, 1.0], "stress_GPa": [-2.48, 0.0, 2.59], "volume_change_per_unit_strain": 0.49, "band_gap_eV": [5.737, 5.718, 5.7], "charge_+1": {"change_in_formation_energy_meV": [-27, 0, 22], "the_same_at_the_conduction_band_meV": [-8, 0, 4], "mean_distance_from_Zr_to_its_6_nearest_O_Å": [2.122, 2.126, 2.129], "mean_distance_from_F_to_its_2_nearest_Hf_Å": [2.161, 2.169, 2.177]}, "charge_0": {"change_in_formation_energy_meV": [30, 0, -33], "mean_distance_from_Zr_to_its_6_nearest_O_Å": [2.188, 2.19, 2.193], "mean_distance_from_F_to_its_2_nearest_Hf_Å": [2.178, 2.18, 2.183]}, "charge_-1": {"change_in_formation_energy_meV": [89, 0, -88], "mean_distance_from_Zr_to_its_6_nearest_O_Å": [2.204, 2.205, 2.206], "mean_distance_from_F_to_its_2_nearest_Hf_Å": [2.202, 2.198, 2.195]}, "(+1/0)_between_different_centres_above_the_valence_band_eV": [5.247, 5.19, 5.134], "(0/-1)_between_different_centres_above_the_valence_band_eV": [5.673, 5.614, 5.56]}}, "run_times": ["HSE06 relaxation and search for lower states of the perfect supercell, in the DFT code (144 atoms): 42 s on one H200.", "HSE06 relaxation and search for lower states, in the DFT code, 3 runs (144 atoms): 42 to 63 s each on one H100.", "HSE06 relaxations and searches for lower states under strain of the perfect supercell, in the DFT code, 2 runs (144 atoms): 76 to 92 s each on one H200.", "HSE06 relaxations and searches for lower states under strain of the perfect supercell, in the DFT code (144 atoms): 138 s on one H100.", "HSE06 relaxations and searches for lower states under strain, in the DFT code, 3 runs (144 atoms): 301 to 491 s each on one H100.", "DD-r²SCAN relaxation and search for lower states of the perfect supercell, in the DFT code (144 atoms): 56 s on one H200.", "DD-r²SCAN relaxation and search for lower states, in the DFT code, 3 runs (144 atoms): 63 to 95 s each on one H100.", "r²SCAN relaxation and search for lower states of the perfect supercell, in the DFT code (144 atoms): 178 s on 16 vCPUs (AMD EPYC).", "r²SCAN relaxation and search for lower states, in the DFT code, 3 runs (144 atoms): 211 to 640 s each on 16 vCPUs (AMD EPYC 9755, Intel Xeon 6975P-C)."]}